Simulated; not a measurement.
{"formula": "Y2GaSbO7", "space_group": "Imma", "property": "phonon spectrum", "method": {"name": "harmonic phonons by finite displacements in r²SCAN", "program": "The DFT code for the forces and phonopy 4.13 for the interpolation, with our own scripts for the force constants and sums", "known_error": "In our tests of r²SCAN on insulators without moments, the highest optical frequency at Γ, without any longitudinal shift, was typically 1.3% from the measured one (91 crystals) and the entropy at 298 K 1.2% (62), with nine in ten within about 6 and 4%, but one soft polar mode was 30% too low."}, "notes": ["The force constants are from frozen waves at 5 distinct wavevectors, on a superlattice that is at least 14 Å across.", "The LO–TO splitting is from Born charges and ε∞ found by perturbation theory with r²SCAN.", "The sums over the modes are given whether or not the crystal survives to each temperature, and leave out anharmonicity and thermal expansion.", "An instability between the calculated wavevectors could be missed, as could a weak one to a uniform strain.", "The Debye temperature is that of a Debye spectrum with the same mean frequency, and can lie far from the usual one, which rests on the sound waves.", "The dispersion's lines are in the reciprocal axes of the conventional cell, and run from Γ up to the wave that doubles the primitive cell. A point with * is interpolated, which is least sure for the lowest branches, and can make a real mode imaginary. At ζ = 0 the longitudinal modes have their shift for that direction.", "Wavevectors q are in the reciprocal axes of the conventional cell.", "The values leave out spin–orbit coupling.", "The remaining notes are on the crystal's structure and ground state.", "The gap in r²SCAN is typically 20 to 30% too narrow, by our tests."], "values": {"has_imaginary_modes": false, "highest_frequency_cm-1": 797, "optical_frequencies_at_gamma_cm-1": [38, 83, 104, 111, 112, 128, 138, 141, 173, 180, 180, 181, 184, 185, 214, 220, 221, 223, 232, 234, 250, 268, 271, 293, 302, 309, 315, 316, 322, 322, 339, 346, 347, 348, 351, 351, 372, 400, 419, 426, 426, 430, 434, 443, 466, 473, 485, 490, 511, 538, 556, 559, 570, 575, 613, 637, 666, 688, 720, 727, 751, 751, 786], "frequencies_at_zone_boundary_cm-1": {"q = (1/2, 0, 1/2)": [43, 86, 94, 94, 98, 121, 137, 143, 144, 163, 168, 171, 178, 179, 180, 191, 195, 197, 217, 224, 225, 228, 229, 238, 262, 265, 272, 286, 300, 308, 311, 314, 326, 330, 338, 347, 348, 354, 381, 390, 411, 423, 423, 431, 433, 446, 449, 460, 485, 488, 527, 540, 559, 560, 575, 576, 593, 618, 663, 669, 677, 706, 748, 750, 765, 791], "q = (0, 0, 1)": [45, 102, 108, 108, 113, 114, 119, 128, 152, 154, 170, 173, 181, 187, 188, 193, 194, 204, 207, 214, 221, 224, 247, 248, 260, 266, 277, 278, 280, 283, 294, 301, 309, 336, 357, 365, 365, 365, 380, 401, 402, 405, 410, 418, 432, 456, 466, 470, 489, 497, 498, 530, 538, 570, 574, 577, 601, 641, 659, 661, 670, 723, 742, 744, 760, 797], "q = (0, 1/2, 1/2)": [82, 90, 92, 101, 104, 113, 120, 125, 143, 160, 168, 170, 174, 178, 184, 190, 193, 196, 207, 222, 225, 236, 242, 242, 254, 255, 277, 282, 287, 304, 309, 316, 321, 324, 338, 361, 373, 375, 392, 400, 405, 415, 425, 427, 436, 440, 459, 463, 490, 502, 508, 520, 547, 548, 566, 576, 620, 623, 646, 661, 708, 711, 714, 744, 785, 789], "q = (1/2, 1/2, 0)": [82, 82, 106, 106, 114, 114, 119, 119, 165, 165, 174, 174, 178, 178, 189, 189, 207, 207, 209, 209, 229, 229, 232, 232, 253, 253, 275, 275, 287, 287, 309, 309, 330, 330, 351, 351, 359, 359, 392, 392, 400, 400, 420, 420, 444, 444, 462, 462, 484, 484, 536, 536, 547, 547, 576, 576, 613, 613, 661, 661, 704, 704, 734, 734, 787, 787]}, "dispersion_cm-1": {"(ζ, 0, 0)": {"ζ = 0": [0, 0, 0, 38, 83, 105, 111, 112, 127, 138, 145, 173, 180, 180, 183, 184, 185, 214, 220, 223, 232, 234, 250, 263, 268, 271, 293, 302, 309, 315, 318, 323, 326, 339, 346, 347, 348, 351, 351, 372, 419, 426, 426, 430, 434, 443, 466, 473, 485, 490, 508, 511, 538, 559, 570, 575, 613, 626, 637, 666, 720, 727, 732, 751, 751, 786], "ζ = 1/2*": [43, 87, 94, 96, 120, 124, 126, 144, 145, 155, 156, 166, 170, 172, 179, 193, 211, 212, 220, 220, 222, 223, 233, 245, 261, 265, 272, 289, 299, 305, 306, 321, 325, 329, 333, 336, 352, 365, 375, 385, 407, 420, 429, 431, 433, 446, 455, 456, 485, 488, 526, 539, 554, 561, 575, 588, 591, 623, 627, 662, 705, 722, 737, 747, 762, 791], "ζ = 1": [45, 102, 108, 108, 113, 114, 119, 128, 152, 154, 170, 173, 181, 187, 188, 193, 194, 204, 207, 214, 221, 224, 247, 248, 260, 266, 277, 278, 280, 283, 294, 301, 309, 336, 357, 365, 365, 365, 380, 401, 402, 405, 410, 418, 432, 456, 466, 470, 489, 497, 498, 530, 538, 570, 574, 577, 601, 641, 659, 661, 670, 723, 742, 744, 760, 797]}, "(0, ζ, 0)": {"ζ = 0": [0, 0, 0, 43, 83, 104, 112, 127, 128, 138, 141, 174, 180, 180, 181, 185, 191, 214, 220, 221, 223, 234, 250, 250, 268, 271, 293, 309, 309, 315, 316, 322, 323, 339, 346, 348, 351, 351, 371, 400, 419, 425, 426, 430, 434, 443, 466, 473, 485, 490, 511, 538, 546, 556, 559, 570, 575, 613, 637, 688, 702, 720, 727, 751, 773, 786], "ζ = 1/2*": [79, 90, 94, 100, 102, 110, 128, 139, 140, 148, 156, 175, 175, 179, 180, 193, 199, 199, 214, 220, 229, 235, 236, 236, 262, 264, 270, 284, 285, 294, 312, 314, 325, 332, 340, 353, 358, 391, 398, 400, 404, 406, 425, 430, 430, 439, 465, 466, 493, 501, 506, 516, 543, 550, 567, 576, 609, 614, 661, 679, 688, 704, 718, 747, 779, 794], "ζ = 1": [45, 102, 108, 108, 113, 114, 119, 128, 152, 154, 170, 173, 181, 187, 188, 193, 194, 204, 207, 214, 221, 224, 247, 248, 260, 266, 277, 278, 280, 283, 294, 301, 309, 336, 357, 365, 365, 365, 380, 401, 402, 405, 410, 418, 432, 456, 466, 470, 489, 497, 498, 530, 538, 570, 574, 577, 601, 641, 659, 661, 670, 723, 742, 744, 760, 797]}, "(0, 0, ζ)": {"ζ = 0": [0, 0, 0, 38, 83, 104, 111, 119, 127, 141, 143, 173, 180, 181, 184, 184, 185, 218, 220, 221, 223, 232, 250, 261, 268, 273, 293, 302, 309, 315, 316, 322, 323, 339, 346, 347, 348, 351, 372, 400, 406, 419, 426, 430, 434, 443, 465, 466, 485, 490, 511, 538, 541, 556, 559, 570, 575, 613, 666, 688, 715, 720, 727, 751, 751, 786], "ζ = 1/2*": [39, 61, 61, 91, 114, 117, 122, 125, 137, 147, 156, 165, 169, 180, 183, 188, 197, 208, 212, 215, 222, 227, 254, 256, 268, 268, 283, 286, 297, 299, 307, 314, 323, 325, 339, 341, 357, 380, 383, 399, 404, 410, 424, 428, 429, 450, 460, 466, 489, 490, 503, 535, 551, 556, 569, 574, 601, 607, 660, 670, 705, 720, 748, 748, 749, 792], "ζ = 1": [45, 102, 108, 108, 113, 114, 119, 128, 152, 154, 170, 173, 181, 187, 188, 193, 194, 204, 207, 214, 221, 224, 247, 248, 260, 266, 277, 278, 280, 283, 294, 301, 309, 336, 357, 365, 365, 365, 380, 401, 402, 405, 410, 418, 432, 456, 466, 470, 489, 497, 498, 530, 538, 570, 574, 577, 601, 641, 659, 661, 670, 723, 742, 744, 760, 797]}}, "density_of_states": {"bin_width_cm-1": 40, "percent_of_modes": [0, 2, 7, 7, 10, 9, 7, 8, 7, 5, 8, 4, 4, 5, 4, 3, 3, 3, 3, 3]}, "mean_frequency_cm-1": 361, "mean_frequency_by_element_cm-1": {"Y": 172, "Ga": 226, "Sb": 254, "O": 450}, "debye_temperature_of_the_mean_frequency_K": 693, "widest_gap_cm-1": 10, "branch_groups": [{"branches": 48, "range_cm-1": [0, 473], "kinetic_energy_percent": {"O": 52, "Y": 25, "Ga": 12, "Sb": 12}}, {"branches": 18, "range_cm-1": [483, 797], "kinetic_energy_percent": {"O": 95}}], "zero_point_energy_meV_per_atom": 67.1, "vibrational_free_energy_meV_per_atom": {"50 K": 67, "100 K": 66, "200 K": 57, "298 K": 42, "600 K": -43, "1000 K": -210}, "vibrational_entropy_J_per_K_mol_atoms": {"50 K": 1.0, "100 K": 4.2, "200 K": 12.0, "298 K": 18.8, "600 K": 33.8, "1000 K": 45.9}, "isochoric_heat_capacity_J_per_K_mol_atoms": {"50 K": 2.4, "100 K": 7.5, "200 K": 15.0, "298 K": 19.0, "600 K": 23.1, "1000 K": 24.2}, "isochoric_specific_heat_at_298_K_J_per_g_K": 0.435, "mean_on_site_force_constant_N_per_m": {"Y": 206, "Ga": 245, "Sb": 632, "O": 219}, "rms_displacement_along_one_axis_at_298_K_Å": {"Y": 0.079, "Ga": 0.06, "Sb": 0.049, "O": 0.073}, "rms_displacement_along_one_axis_at_0_K_Å": {"Y": 0.038, "Ga": 0.035, "Sb": 0.027, "O": 0.053}, "rms_displacement_by_axis_at_298_K_Å": {"Y": {"a": 0.066, "b": 0.087, "c": 0.082}, "Ga": {"a": 0.06, "b": 0.06, "c": 0.059}, "Sb": {"a": 0.048, "b": 0.049, "c": 0.049}, "O": {"a": 0.071, "b": 0.074, "c": 0.072}}}, "structure": {"cell": {"a": 7.149, "b": 7.274, "c": 10.174}, "sites": [["Y", "4a", 0, 0, 0], ["Y", "4c", 0.25, 0.25, 0.25], ["Ga", "4d", 0.25, 0.25, 0.75], ["Sb", "4b", 0, 0, 0.5], ["O", "4e", 0, 0.25, 0.1263], ["O", "4e", 0, 0.25, 0.4194], ["O", "4e", 0, 0.25, 0.8331], ["O", "16j", 0.2046, 0.0391, 0.6257]], "relaxed_in": "r²SCAN", "starting_structure": "a guess, made by putting other elements into another crystal's structure, and relaxing or resizing it with learned potentials"}, "ground_state": {"method": "r²SCAN", "program": "dft", "energy_above_hull_meV_per_atom": 2, "magnetic_order": "none"}, "notes_on_the_results": {"notes": ["The optical frequencies at Γ are without the shift of the longitudinal modes, which takes none above the highest.", "The zone's boundary is listed only where a wave doubles the cell. The softest mode there has 97% of its kinetic energy on Y. Y moves furthest."]}, "run_times": {"this_property": ["r²SCAN single point (22 atoms, 4×4×4 k-mesh): 19 s on 4 vCPUs (AMD EPYC).", "r²SCAN single point, 93 runs: from 6 s (22 atoms, 4×4×4 k-mesh) to 25 s (44 atoms, 32 k-points) on 16 vCPUs (AMD EPYC), summing to 27 min.", "r²SCAN DFPT permittivity and Born charges with their ground state (22 atoms, 48 k-points, further k-points of its own for the field's response): 23 s on 16 vCPUs (AMD EPYC).", "phonopy, phonon spectrum and thermal properties from given force constants (22 atoms): 6 s on 4 vCPUs (AMD EPYC).", "phonopy, phonon density of states from given force constants (22 atoms): 3 s on 4 vCPUs (AMD EPYC).", "phonopy, phonon dispersion from given force constants (22 atoms): 1 s on 4 vCPUs (AMD EPYC).", "Together these used 7.3 vCPU-hours."]}}